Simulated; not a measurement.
{"material": "Ia-3 Gd₂O₃(110) on P2₁/c Sr₂B₂O₅(001)", "family": "junctions of semiconductors and insulators", "design": {"substrate": "Sr2B2O5", "film": "Gd2O3", "fit": 1}, "method": "One abrupt interface between two stoichiometric slabs in vacuum, at 0 K, with the film strained to the substrate. Indices are on the axes of each space group's standard setting. Each crystal was relaxed beforehand in r²SCAN+rVV10 in VASP. The learned potential PET-MAD ranked its faces and endings, and with D3 chose the arrangement, and but for magnetic metals and some other magnets set the film's thinning and inner displacements and each slab's far face, which DFT holds as they are. r²SCAN+rVV10 in our DFT code (PAW, 480 eV, dipole correction) relaxed up to 6 Å on each side of the interface, and the same atoms of each slab alone, for up to three pairs of endings. The values are those of the pair with the highest work of separation less the cost of its two cuts, which is the potential's less what the bare slabs gain in DFT. Band edges are those of the unstrained bulk crystals in HSE06, plus any spin–orbit shift from r²SCAN in VASP, lined up by the atoms' potentials in each slab's middle, and followed to the interface along any field there.", "check_against_measurements": {"summary": "The valence offsets were compared with published measurements on 103 pairs, whatever face was measured, and the conduction offsets on 40, many of them derived from measured gaps. They were 0.91 and 0.93 eV off (root mean square). Half of the valence offsets were within 0.38 eV, but 19 missed by over 1 eV, and the worst by 3.9 eV. Sorted afterwards, those with a face that is said to be made neutral by a partly filled plane, or with a warning of a field, did no better than predicting no change, and those with a gap of over 6 eV were about 1.2 eV off. The work and the dipole are unchecked. About a fifth of the library was added after this comparison: most of its magnets, ordered alloys and semimetals, every crystal of over 24 atoms, and those with Pr, Nd or a noble gas.", "properties": {"valence offset": {"bar": "missed, with a mean error in a change of 0.92 eV, against a bar of 0.35 and 1.76 for predicting no change", "least_change_taken_as_resolved": "0.95 eV"}, "conduction offset": {"bar": "missed, with a mean error in a change of 0.70 eV, against a bar of 0.35 and 1.42 for predicting no change", "least_change_taken_as_resolved": "0.95 eV"}}}, "known_limit": "Where our DFT code holds a lanthanide's 4f shell in the core, it uses pslibrary's PAW files with an added f projector. That projector was set by agreement with VASP, so a repeat in VASP isn't wholly independent.", "warnings": ["The 4f electrons of Gd are held in the core, as for a trivalent atom, by pslibrary's PAW files with an added f projector that was set by agreement with VASP.", "Only those faces of Sr₂B₂O₅ that have small cells were tried, so it may have one of lower energy.", "Only those faces of Gd₂O₃ that have small cells were tried, so it may have one of lower energy.", "Nothing tests how far the two crystals would react in time, or whether this interface could be grown. Other faces, endings or oxygen contents can give very different values."], "substrate": {"formula": "Sr2B2O5", "space_group": "P2_1/c", "lattice_lengths_A": [7.723, 5.335, 11.824], "face": "(001)", "cells_in_the_ending": 1, "outer_planes_before_relaxing": "SrO₂, SrO at 0.4 Å, B₂O at 1.0 Å, O₂ at 2.0 Å", "on_the_relaxed_bare_face": "each element's outermost atom lies at a depth of 0.0 Å for O, 0.3 Å for Sr and 0.9 Å for B", "hse06_gap_eV": 6.17, "r2scan_rvv10_gap_without_spin_orbit_coupling_eV": 4.93, "spin_orbit_coupling_included": true, "bare_ionisation_energy_eV": 6.19, "bare_electron_affinity_eV": 0.02}, "film": {"formula": "Gd2O3", "space_group": "Ia-3", "lattice_lengths_A": [10.717, 10.717, 10.717], "face": "(110)", "cells_in_the_ending": 1, "outer_planes_before_relaxing": "Gd₃O₃, GdO₃ at 0.4 Å, GdO₃ at 1.9 Å, Gd₃O₂ at 2.2 Å", "on_the_relaxed_bare_face": "each element's outermost atom lies at a depth of 0.0 Å for O and 0.1 Å for Gd", "note": "The lattice lengths are the unstrained crystal's, and the bare levels the strained film's.", "hse06_gap_eV": 5.39, "r2scan_rvv10_gap_without_spin_orbit_coupling_eV": 4.34, "spin_orbit_coupling_included": true, "bare_ionisation_energy_eV": 5.69, "bare_electron_affinity_eV": 0.3}, "fit": "1 cell of Gd₂O₃(110) on 2 of Sr₂B₂O₅(001), with [1-11] along [1-10], in 82.4 Å² and 244 atoms; the film is strained by +1.9% and −0.4% in the plane and −0.4% along its normal", "values": {"valence_offset_eV": 0.34, "conduction_offset_eV": -0.43, "work_of_separation_J_per_m2": 1.99, "shortest_distance_across_A": 2.25, "interface_dipole_eV": -0.15, "alignment": "straddling (type I), with the lower conduction edge in Gd₂O₃ and the higher valence edge in Gd₂O₃"}, "standard_errors": {}, "definitions": {"valence_offset_eV": "The film's valence edge less the substrate's.", "conduction_offset_eV": "The film's conduction edge less the substrate's.", "work_of_separation_J_per_m2": "The energy to part the interface into two relaxed slabs, with the film still strained.", "shortest_distance_across_A": "The shortest distance between an atom of the substrate and one of the film.", "interface_dipole_eV": "How far joining raises the film's levels against the substrate's, from where a common vacuum level puts them."}, "search": ["the learned potential PET-MAD, with D3's dispersion, relaxed 64 placings of 2 pairs of endings, and has a work of separation of 2.04 J/m² for this one", "Sr₂B₂O₅ ends, before relaxing and in one cell of its face, in SrO₂, SrO at 0.4 Å, B₂O at 1.0 Å, O₂ at 2.0 Å", "Gd₂O₃ ends, before relaxing and in one cell of its face, in Gd₃O₃, GdO₃ at 0.4 Å, GdO₃ at 1.9 Å, Gd₃O₂ at 2.2 Å", "the potential has no spin, and was given Y in place of Gd"], "other_endings": ["in the same DFT with Gd₂O₃ ending in GdO₃, Gd₃O₂ at 0.4 Å, O at 0.6 Å, Gd₃O₃ at 2.1 Å, which ranks 0.09 J/m² behind: valence offset +0.61 eV, conduction offset −0.16 eV, dipole +0.32 eV and work of separation 1.91 J/m², with a bare ionisation energy of 5.89 eV for Gd₂O₃ and Gd–O nearest across (its joined cell's furthest atom, of Sr, moved 0.35 Å)"], "bonding": "shortest distance across 2.25 Å (Gd–O, the film's atom first); contacts within 1.17 times their covalent radii and 0.7 Å of both atoms' shortest: Gd–O 7.3 per nm² at 2.25–2.70 Å, O–Sr 7.3 per nm² at 2.40–2.60 Å, Gd–B 3.6 per nm² at 2.83–2.95 Å", "structure": {"cell_A": [[5.335, 7.723, 0.0], [-5.335, 7.723, 0.0], [0.0, 0.0, 53.76]], "symbols": "O Sr O O Sr B B O O O O B B Sr O O Sr O O Sr O O Sr B B O O O O B B Sr O O Sr O O Sr O O Sr B B O O O O B B Sr O O Sr O O Sr O O Sr B B O O O O B B Sr O O Sr O O Sr O O Sr B B O O O O B B Sr O O Sr O O Sr O O Sr B B O O O O B B Sr O O Sr O O Sr O O Sr B B O O O O B B Sr O O Sr O O Sr O O Sr B B O O O O B B Sr O O Sr O O Gd O O Gd Gd O O Gd O Gd O O O Gd Gd O O O Gd O Gd O O Gd Gd O O Gd O Gd O O O Gd Gd O O O Gd O Gd O O Gd Gd O O Gd O Gd O O O Gd Gd O O O Gd O Gd O O Gd Gd O O Gd O Gd O O O Gd Gd O O O Gd O Gd O O Gd Gd O O Gd O Gd O O O Gd Gd O O O Gd", "substrate_atoms": 144, "positions_from_the_learned_potential_A": [[4.66, 6.99, 6.62], [-2.24, 9.08, 6.88], [-0.9, 11.05, 7.07], [1.51, 3.15, 6.9], [2.91, 5.23, 7.13], [0.36, 3.57, 7.46], [0.14, 7.44, 7.59], [1.49, 7.33, 7.71], [-0.61, 8.19, 8.59], [0.6, 4.43, 8.62], [-1.56, 12.96, 9.45], [-0.2, 12.86, 9.57], [-0.39, 8.99, 9.74], [2.41, 7.31, 10.16], [-1.54, 9.45, 10.3], [0.82, 1.46, 10.31], [2.19, 3.53, 10.5], [0.54, 5.65, 10.59], [3.18, 7.28, 12.52], [-0.48, 9.44, 12.61], [-1.85, 11.52, 12.76], [1.13, 3.5, 12.84], [-0.24, 13.37, 12.95], [2.3, 3.96, 13.38], [-2.92, 7.82, 13.51], [-4.26, 7.73, 13.65], [-2.12, 8.59, 14.44], [2.12, 4.72, 14.57], [-1.07, 13.3, 15.35], [2.92, 5.49, 15.49], [-2.3, 9.35, 15.62], [0.24, 7.67, 16.06], [-1.13, 9.81, 16.16], [-3.49, 9.52, 16.24], [0.48, 3.87, 16.39], [2.16, 6.03, 16.49], [4.83, 7.64, 18.42], [-2.19, 9.8, 18.51], [-0.82, 11.87, 18.67], [1.54, 3.86, 18.74], [2.91, 6.0, 18.85], [0.37, 4.31, 19.28], [0.25, 0.46, 19.41], [-3.74, 8.09, 19.55], [-0.55, 8.95, 20.34], [0.55, 5.08, 20.47], [3.74, 5.93, 21.25], [-0.25, 13.57, 21.39], [-0.37, 9.71, 21.52], [-2.91, 8.02, 21.96], [-1.54, 10.16, 22.06], [0.82, 2.15, 22.14], [2.19, 4.23, 22.3], [0.51, 6.38, 22.39], [-2.15, 8.05, 24.36], [-0.45, 10.14, 24.45], [-1.85, 12.2, 24.57], [1.12, 4.23, 24.61], [-0.26, 14.08, 24.73], [2.29, 4.64, 25.16], [-2.96, 8.6, 25.3], [-4.3, 8.45, 25.42], [-2.25, 9.46, 26.21], [2.1, 5.37, 26.37], [4.2, 6.34, 27.12], [2.89, 6.12, 27.29], [-2.31, 10.04, 27.48], [0.18, 0.7, 27.83], [-1.11, 10.39, 28.02], [-3.44, 10.22, 28.22], [0.44, 4.57, 28.14], [2.12, 6.55, 28.34], [-0.68, 6.99, 6.62], [3.1, 9.08, 6.88], [-0.9, 3.32, 7.07], [1.51, 10.87, 6.9], [-2.42, 5.23, 7.13], [0.36, 11.29, 7.46], [0.14, 15.16, 7.59], [-3.84, 7.33, 7.71], [4.73, 8.19, 8.59], [0.6, 12.16, 8.62], [-1.56, 5.24, 9.45], [-0.2, 5.14, 9.57], [-0.39, 1.27, 9.74], [-2.93, 7.31, 10.16], [3.79, 9.45, 10.3], [0.82, 9.18, 10.31], [2.19, 11.25, 10.5], [0.54, 13.37, 10.59], [-2.16, 7.28, 12.52], [-0.48, 1.72, 12.61], [-1.85, 3.8, 12.76], [1.13, 11.23, 12.84], [-0.24, 5.65, 12.95], [2.3, 11.68, 13.38], [2.42, 7.82, 13.51], [1.07, 7.73, 13.65], [3.22, 8.59, 14.44], [-3.22, 4.72, 14.57], [-1.07, 5.58, 15.35], [-2.42, 5.49, 15.49], [3.04, 9.35, 15.62], [-5.09, 7.67, 16.06], [-1.13, 2.08, 16.16], [1.85, 9.52, 16.24], [0.48, 11.59, 16.39], [-3.18, 6.03, 16.49], [-0.51, 7.64, 18.42], [3.15, 9.8, 18.51], [-0.82, 4.15, 18.67], [1.54, 11.58, 18.74], [-2.43, 6.0, 18.85], [0.37, 12.04, 19.28], [0.25, 8.18, 19.41], [1.6, 8.09, 19.55], [-0.55, 1.22, 20.34], [0.55, 12.8, 20.47], [-1.6, 5.93, 21.25], [-0.25, 5.84, 21.39], [-0.37, 1.99, 21.52], [2.43, 8.02, 21.96], [-1.54, 2.44, 22.06], [0.82, 9.87, 22.14], [2.19, 11.95, 22.3], [0.51, 14.11, 22.39], [3.13, 7.96, 24.31], [-0.49, 2.43, 24.36], [-1.83, 4.51, 24.61], [1.14, 11.96, 24.6], [-0.24, 6.39, 24.78], [-3.05, 4.7, 25.15], [2.42, 8.5, 25.34], [1.09, 8.4, 25.57], [3.27, 9.28, 26.2], [-3.27, 5.54, 26.28], [-1.15, 6.32, 27.24], [-2.5, 6.23, 27.24], [3.02, 10.12, 27.31], [0.4, 8.42, 28.21], [-1.18, 2.83, 27.94], [1.81, 10.39, 27.8], [0.38, 12.33, 28.21], [-3.3, 6.73, 28.25], [4.26, 6.75, 47.14], [0.28, 4.29, 46.94], [-1.17, 2.65, 47.08], [-0.41, 10.62, 46.89], [0.19, 0.79, 46.77], [0.22, 8.54, 46.75], [1.06, 6.44, 46.84], [-3.68, 6.82, 46.58], [0.2, 12.76, 46.62], [1.61, 2.7, 46.55], [2.86, 6.83, 45.45], [-1.26, 8.31, 45.24], [-0.82, 4.73, 45.17], [1.62, 8.83, 45.18], [3.22, 10.48, 45.08], [-2.01, 10.5, 45.17], [1.66, 12.11, 44.96], [4.47, 8.47, 44.88], [-1.26, 12.66, 44.94], [-2.45, 6.35, 44.86], [1.68, 2.86, 43.54], [0.24, 8.26, 43.41], [1.74, 6.45, 43.46], [-4.04, 6.77, 43.28], [0.26, 12.41, 43.2], [0.27, 4.67, 43.19], [-0.76, 10.32, 43.15], [-1.21, 2.92, 42.98], [0.29, 1.09, 42.99], [-1.11, 6.53, 42.9], [-2.39, 10.73, 41.61], [1.79, 12.18, 41.53], [1.33, 8.63, 41.53], [-1.11, 12.73, 41.44], [2.61, 6.62, 41.38], [-2.75, 6.62, 41.38], [4.23, 8.23, 41.31], [1.34, 4.6, 41.23], [-3.53, 8.78, 41.22], [2.93, 10.22, 41.15], [-1.1, 6.7, 39.8], [0.28, 12.15, 39.72], [-1.22, 10.31, 39.71], [-0.77, 2.9, 39.59], [0.27, 8.54, 39.49], [0.27, 0.82, 39.49], [-4.02, 6.46, 39.39], [1.77, 6.77, 39.27], [0.27, 4.93, 39.26], [1.65, 10.38, 39.18], [-2.39, 6.86, 37.83], [4.08, 8.3, 37.76], [-0.79, 12.48, 37.75], [-3.68, 8.85, 37.67], [-2.07, 10.47, 37.6], [3.29, 10.47, 37.61], [1.65, 4.35, 37.54], [-0.78, 8.45, 37.45], [-1.24, 4.91, 37.45], [2.94, 6.36, 37.37], [1.66, 10.56, 36.03], [0.26, 0.56, 35.95], [-3.57, 6.46, 35.94], [1.31, 6.76, 35.81], [0.27, 4.68, 35.72], [0.27, 12.4, 35.72], [-0.76, 2.6, 35.62], [-1.22, 10.63, 35.5], [0.29, 8.8, 35.48], [4.22, 6.52, 35.4], [2.94, 10.73, 34.09], [1.8, 4.42, 34.03], [-3.99, 8.64, 34.04], [-1.11, 5.01, 33.93], [-2.71, 6.62, 33.9], [2.58, 6.61, 33.88], [-1.11, 8.21, 33.82], [1.34, 12.34, 33.74], [1.81, 8.78, 33.73], [-2.39, 10.2, 33.66], [4.24, 6.74, 32.36], [0.3, 4.42, 32.23], [-1.2, 2.62, 32.23], [-0.75, 10.59, 32.12], [0.25, 0.84, 32.01], [0.32, 8.52, 31.98], [1.31, 6.44, 31.94], [-3.57, 6.82, 31.83], [0.24, 12.66, 31.81], [1.67, 2.66, 31.64], [3.01, 6.9, 30.44], [-1.2, 8.3, 30.28], [-0.73, 4.78, 30.27], [1.76, 8.83, 30.36], [3.22, 10.46, 30.14], [-1.99, 10.45, 30.23], [1.74, 12.16, 30.29], [4.57, 8.45, 30.04], [-1.33, 12.57, 30.11], [-2.27, 6.33, 30.18]], "relaxed_positions_A": [[4.66, 6.99, 6.62], [-2.24, 9.08, 6.88], [-0.9, 11.05, 7.07], [1.51, 3.15, 6.9], [2.91, 5.23, 7.13], [0.36, 3.57, 7.46], [0.14, 7.44, 7.59], [1.49, 7.33, 7.71], [-0.61, 8.19, 8.59], [0.6, 4.43, 8.62], [-1.56, 12.96, 9.45], [-0.2, 12.86, 9.57], [-0.39, 8.99, 9.74], [2.41, 7.31, 10.16], [-1.54, 9.45, 10.3], [0.82, 1.46, 10.31], [2.19, 3.53, 10.5], [0.54, 5.65, 10.59], [3.18, 7.28, 12.52], [-0.48, 9.44, 12.61], [-1.85, 11.52, 12.76], [1.13, 3.5, 12.84], [-0.24, 13.37, 12.95], [2.3, 3.96, 13.38], [-2.92, 7.82, 13.51], [-4.26, 7.73, 13.65], [-2.12, 8.59, 14.44], [2.12, 4.72, 14.57], [-1.07, 13.3, 15.35], [2.92, 5.49, 15.49], [-2.3, 9.35, 15.62], [0.24, 7.67, 16.06], [-1.13, 9.81, 16.16], [-3.49, 9.52, 16.24], [0.48, 3.87, 16.39], [2.16, 6.03, 16.49], [4.83, 7.64, 18.42], [-2.19, 9.8, 18.51], [-0.82, 11.87, 18.67], [1.54, 3.86, 18.74], [2.91, 6.0, 18.85], [0.37, 4.31, 19.28], [0.25, 0.46, 19.41], [-3.74, 8.09, 19.55], [-0.55, 8.95, 20.34], [0.55, 5.08, 20.47], [3.74, 5.93, 21.25], [-0.25, 13.57, 21.39], [-0.37, 9.71, 21.52], [-2.91, 8.02, 21.96], [-1.54, 10.16, 22.06], [0.82, 2.15, 22.14], [2.19, 4.23, 22.3], [0.51, 6.38, 22.39], [-2.16, 8.03, 24.34], [-0.46, 10.13, 24.46], [-1.85, 12.2, 24.56], [1.12, 4.21, 24.61], [-0.26, 14.07, 24.73], [2.29, 4.64, 25.15], [-2.96, 8.58, 25.29], [-4.31, 8.45, 25.4], [-2.23, 9.41, 26.21], [2.1, 5.38, 26.35], [4.21, 6.34, 27.1], [2.89, 6.13, 27.27], [-2.3, 10.04, 27.46], [0.18, 0.7, 27.82], [-1.1, 10.41, 27.99], [-3.44, 10.23, 28.19], [0.46, 4.58, 28.14], [2.13, 6.57, 28.32], [-0.68, 6.99, 6.62], [3.1, 9.08, 6.88], [-0.9, 3.32, 7.07], [1.51, 10.87, 6.9], [-2.42, 5.23, 7.13], [0.36, 11.29, 7.46], [0.14, 15.16, 7.59], [-3.84, 7.33, 7.71], [4.73, 8.19, 8.59], [0.6, 12.16, 8.62], [-1.56, 5.24, 9.45], [-0.2, 5.14, 9.57], [-0.39, 1.27, 9.74], [-2.93, 7.31, 10.16], [3.79, 9.45, 10.3], [0.82, 9.18, 10.31], [2.19, 11.25, 10.5], [0.54, 13.37, 10.59], [-2.16, 7.28, 12.52], [-0.48, 1.72, 12.61], [-1.85, 3.8, 12.76], [1.13, 11.23, 12.84], [-0.24, 5.65, 12.95], [2.3, 11.68, 13.38], [2.42, 7.82, 13.51], [1.07, 7.73, 13.65], [3.22, 8.59, 14.44], [-3.22, 4.72, 14.57], [-1.07, 5.58, 15.35], [-2.42, 5.49, 15.49], [3.04, 9.35, 15.62], [-5.09, 7.67, 16.06], [-1.13, 2.08, 16.16], [1.85, 9.52, 16.24], [0.48, 11.59, 16.39], [-3.18, 6.03, 16.49], [-0.51, 7.64, 18.42], [3.15, 9.8, 18.51], [-0.82, 4.15, 18.67], [1.54, 11.58, 18.74], [-2.43, 6.0, 18.85], [0.37, 12.04, 19.28], [0.25, 8.18, 19.41], [1.6, 8.09, 19.55], [-0.55, 1.22, 20.34], [0.55, 12.8, 20.47], [-1.6, 5.93, 21.25], [-0.25, 5.84, 21.39], [-0.37, 1.99, 21.52], [2.43, 8.02, 21.96], [-1.54, 2.44, 22.06], [0.82, 9.87, 22.14], [2.19, 11.95, 22.3], [0.51, 14.11, 22.39], [3.11, 7.95, 24.31], [-0.5, 2.44, 24.37], [-1.84, 4.52, 24.58], [1.14, 11.94, 24.6], [-0.24, 6.38, 24.79], [-3.05, 4.7, 25.15], [2.41, 8.5, 25.33], [1.08, 8.4, 25.56], [3.26, 9.27, 26.2], [-3.27, 5.54, 26.27], [-1.15, 6.31, 27.26], [-2.5, 6.23, 27.24], [3.04, 10.13, 27.29], [0.41, 8.43, 28.21], [-1.15, 2.84, 27.89], [1.84, 10.39, 27.82], [0.39, 12.34, 28.21], [-3.3, 6.75, 28.22], [4.27, 6.76, 47.27], [0.28, 4.3, 47.07], [-1.16, 2.66, 47.2], [-0.41, 10.63, 47.02], [0.19, 0.79, 46.9], [0.22, 8.55, 46.88], [1.06, 6.45, 46.96], [-3.68, 6.83, 46.7], [0.2, 12.77, 46.74], [1.61, 2.71, 46.68], [2.86, 6.83, 45.58], [-1.26, 8.31, 45.37], [-0.82, 4.74, 45.3], [1.62, 8.84, 45.3], [3.22, 10.49, 45.21], [-2.01, 10.51, 45.3], [1.66, 12.12, 45.09], [4.47, 8.48, 45.01], [-1.26, 12.67, 45.07], [-2.45, 6.36, 44.98], [1.68, 2.87, 43.66], [0.24, 8.27, 43.54], [1.74, 6.46, 43.58], [-4.04, 6.78, 43.41], [0.26, 12.42, 43.33], [0.27, 4.68, 43.32], [-0.75, 10.33, 43.27], [-1.21, 2.93, 43.1], [0.29, 1.1, 43.12], [-1.11, 6.54, 43.02], [-2.39, 10.74, 41.74], [1.79, 12.19, 41.66], [1.33, 8.64, 41.66], [-1.11, 12.74, 41.57], [2.61, 6.63, 41.51], [-2.74, 6.62, 41.5], [4.23, 8.24, 41.44], [1.34, 4.61, 41.36], [-3.53, 8.79, 41.34], [2.94, 10.23, 41.27], [-1.1, 6.71, 39.93], [0.28, 12.16, 39.85], [-1.22, 10.32, 39.84], [-0.76, 2.91, 39.71], [0.27, 8.55, 39.62], [0.28, 0.83, 39.62], [-4.02, 6.47, 39.52], [1.77, 6.78, 39.4], [0.27, 4.94, 39.39], [1.65, 10.39, 39.3], [-2.39, 6.87, 37.96], [4.08, 8.31, 37.89], [-0.79, 12.49, 37.88], [-3.68, 8.86, 37.79], [-2.06, 10.47, 37.73], [3.29, 10.48, 37.73], [1.65, 4.36, 37.67], [-0.77, 8.46, 37.58], [-1.24, 4.92, 37.58], [2.94, 6.37, 37.5], [1.66, 10.57, 36.16], [0.26, 0.57, 36.07], [-3.57, 6.46, 36.07], [1.31, 6.77, 35.93], [0.27, 4.69, 35.84], [0.27, 12.41, 35.84], [-0.76, 2.61, 35.75], [-1.22, 10.64, 35.62], [0.29, 8.8, 35.61], [4.22, 6.53, 35.53], [2.94, 10.74, 34.18], [1.81, 4.44, 34.11], [-3.99, 8.66, 34.11], [-1.1, 5.01, 34.0], [-2.71, 6.63, 33.99], [2.59, 6.62, 33.96], [-1.1, 8.23, 33.9], [1.34, 12.34, 33.82], [1.82, 8.78, 33.81], [-2.38, 10.22, 33.73], [4.25, 6.74, 32.4], [0.3, 4.43, 32.28], [-1.22, 2.62, 32.26], [-0.75, 10.6, 32.15], [0.26, 0.85, 32.06], [0.33, 8.54, 32.03], [1.32, 6.45, 31.98], [-3.54, 6.82, 31.88], [0.26, 12.66, 31.85], [1.67, 2.67, 31.69], [3.01, 6.9, 30.46], [-1.17, 8.33, 30.27], [-0.69, 4.77, 30.26], [1.76, 8.84, 30.36], [3.24, 10.47, 30.12], [-2.0, 10.46, 30.24], [1.74, 12.18, 30.27], [4.59, 8.46, 30.04], [-1.3, 12.58, 30.1], [-2.25, 6.35, 30.17]], "largest_force_eV_per_A": 0.057}, "run_times": ["structure search with the learned potential PET-MAD and D3 (244 atoms): 1,155 s on 16 vCPUs (AMD EPYC).", "r²SCAN+rVV10 potentials and edges of a bulk crystal in our DFT code (36 atoms): 8 s on 16 vCPUs (AMD EPYC).", "HSE06 band edges of a bulk crystal in our DFT code (36 atoms): 28 s on 60 vCPUs (AMD EPYC).", "r²SCAN+rVV10 potentials and edges of a bulk crystal in our DFT code (40 atoms): 15 s on 16 vCPUs (AMD EPYC).", "HSE06 band edges of a bulk crystal in our DFT code (40 atoms): 206 s on 60 vCPUs (AMD EPYC).", "r²SCAN+rVV10 relaxation of a slab in our DFT code, 4 runs (100 to 244 atoms): 278 to 3,227 s each on 16 vCPUs (AMD EPYC, Intel Xeon).", "r²SCAN+rVV10 single point of a slab in our DFT code, 2 runs (244 atoms): 967 to 1,029 s each on 60 vCPUs (Intel Xeon).", "r²SCAN+rVV10 relaxation of a slab in our DFT code (144 atoms): 126 s on 16 vCPUs (AMD EPYC).", "r²SCAN+rVV10 single point of a slab in our DFT code (144 atoms): 249 s on 16 vCPUs (Intel Xeon).", "r²SCAN+rVV10 single point of a slab in our DFT code, 2 runs (100 atoms): 289 to 293 s each on 16 vCPUs (AMD EPYC)."]}